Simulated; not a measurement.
{"formula": "SrAl4Sb2O12", "space_group": "I4/m", "property": "Raman spectrum", "method": {"name": "harmonic modes at Γ, from force constants, Born charges and Raman tensors by perturbation theory in r²SCAN, with Placzek's formula for a powder's areas at 532 nm and 300 K, off resonance", "program": "The DFT code, with our own scripts for the modes, their symmetries and their areas", "known_error": "In our tests on 40 insulators, half of 110 measured Raman lines were met within 1.4%, and nine in ten within 7%; the line of largest area was the one that is measured strongest in 8 of 10 crystals (whose spectra we took from memory), and no efficiency was set against a measured one."}, "notes": ["Strongest means of largest area. Widths aren't calculated, and a narrow line may stand taller.", "Only a few kinds of bond are examined in naming a mode's motion, so it may also stretch others.", "The values leave out spin–orbit coupling.", "The remaining notes are on the crystal's structure and ground state.", "The gap in r²SCAN is typically 20 to 30% too narrow, by our tests."], "caution": "Some of these results are doubtful; see the notes after them.", "values": {"lines_allowed_by_symmetry": 44, "strongest_line_cm-1": 782, "strongest_line_percent_of_area": 23, "strongest_line_efficiency_1e-9_per_cm_per_sr": 58, "total_efficiency_1e-9_per_cm_per_sr": 250, "lines": [{"frequency_cm-1": 81, "symmetry": "Eg", "area_percent_of_strongest": 1, "kinetic_energy_and_motion": "Sr 99%"}, {"frequency_cm-1": 102, "symmetry": "Ag", "area_percent_of_strongest": 10, "kinetic_energy_and_motion": "Sr 94%"}, {"frequency_cm-1": 136, "symmetry": "Bg", "area_percent_of_strongest": "<1", "kinetic_energy_and_motion": "Sb 69%, O 29%"}, {"frequency_cm-1": 143, "symmetry": "Ag", "area_percent_of_strongest": 4, "kinetic_energy_and_motion": "Sb 74%, O 18%"}, {"frequency_cm-1": 169, "symmetry": "Bg", "area_percent_of_strongest": 2, "kinetic_energy_and_motion": "O 80%"}, {"frequency_cm-1": 180, "symmetry": "Ag", "area_percent_of_strongest": 4, "kinetic_energy_and_motion": "Sb 73%"}, {"frequency_cm-1": 191, "symmetry": "Eg", "area_percent_of_strongest": "<1", "kinetic_energy_and_motion": "Sb 68%, O 18%"}, {"frequency_cm-1": 194, "symmetry": "Bg", "area_percent_of_strongest": "<1", "kinetic_energy_and_motion": "Sb 68%, O 24%"}, {"frequency_cm-1": 241, "symmetry": "Ag", "area_percent_of_strongest": 7, "kinetic_energy_and_motion": "O 74%, Al 23%"}, {"frequency_cm-1": 261, "symmetry": "Eg", "area_percent_of_strongest": 2, "kinetic_energy_and_motion": "O 58%, Al 40%"}, {"frequency_cm-1": 321, "symmetry": "Eg", "area_percent_of_strongest": 5, "kinetic_energy_and_motion": "O 61%, Al 37%"}, {"frequency_cm-1": 322, "symmetry": "Ag", "area_percent_of_strongest": 6, "kinetic_energy_and_motion": "O 63%, Al 31%"}, {"frequency_cm-1": 333, "symmetry": "Bg", "area_percent_of_strongest": 4, "kinetic_energy_and_motion": "O 73%"}, {"frequency_cm-1": 362, "symmetry": "Eg", "area_percent_of_strongest": 1, "kinetic_energy_and_motion": "Al 52%, O 42%"}, {"frequency_cm-1": 377, "symmetry": "Bg", "area_percent_of_strongest": 5, "kinetic_energy_and_motion": "O 63%, Al 36%"}, {"frequency_cm-1": 380, "symmetry": "Ag", "area_percent_of_strongest": "<1", "kinetic_energy_and_motion": "O 80%, Al 17%"}, {"frequency_cm-1": 414, "symmetry": "Eg", "area_percent_of_strongest": "<1", "kinetic_energy_and_motion": "O 59%, Al 41%"}, {"frequency_cm-1": 425, "symmetry": "Bg", "area_percent_of_strongest": "<1", "kinetic_energy_and_motion": "Al 50%, O 32%, Sb 17%"}, {"frequency_cm-1": 434, "symmetry": "Eg", "area_percent_of_strongest": 3, "kinetic_energy_and_motion": "O 76%, Al 23%; stretches Al–O"}, {"frequency_cm-1": 440, "symmetry": "Ag", "area_percent_of_strongest": 3, "kinetic_energy_and_motion": "O 69%, Al 24%; stretches Al–O"}, {"frequency_cm-1": 441, "symmetry": "Bg", "area_percent_of_strongest": "<1", "kinetic_energy_and_motion": "O 51%, Al 47%; stretches Al–O"}, {"frequency_cm-1": 468, "symmetry": "Bg", "area_percent_of_strongest": 4, "kinetic_energy_and_motion": "O 85%; stretches Al–O"}, {"frequency_cm-1": 468, "symmetry": "Ag", "area_percent_of_strongest": "<1", "kinetic_energy_and_motion": "O 67%, Al 29%; stretches Al–O"}, {"frequency_cm-1": 471, "symmetry": "Eg", "area_percent_of_strongest": "<1", "kinetic_energy_and_motion": "O 51%, Al 42%; stretches Al–O"}, {"frequency_cm-1": 492, "symmetry": "Bg", "area_percent_of_strongest": 3, "kinetic_energy_and_motion": "Al 47%, O 47%"}, {"frequency_cm-1": 502, "symmetry": "Ag", "area_percent_of_strongest": 8, "kinetic_energy_and_motion": "Al 58%, O 39%"}, {"frequency_cm-1": 521, "symmetry": "Ag", "area_percent_of_strongest": 4, "kinetic_energy_and_motion": "O 52%, Al 40%"}, {"frequency_cm-1": 523, "symmetry": "Bg", "area_percent_of_strongest": 3, "kinetic_energy_and_motion": "O 82%, Al 18%; stretches Al–O"}, {"frequency_cm-1": 532, "symmetry": "Eg", "area_percent_of_strongest": 6, "kinetic_energy_and_motion": "O 93%; stretches Al–O"}, {"frequency_cm-1": 555, "symmetry": "Ag", "area_percent_of_strongest": 9, "kinetic_energy_and_motion": "O 89%; stretches Al–O"}, {"frequency_cm-1": 559, "symmetry": "Eg", "area_percent_of_strongest": 9, "kinetic_energy_and_motion": "O 83%, Al 17%; stretches Al–O"}, {"frequency_cm-1": 582, "symmetry": "Eg", "area_percent_of_strongest": 2, "kinetic_energy_and_motion": "O 88%; stretches Al–O and Sb–O"}, {"frequency_cm-1": 595, "symmetry": "Ag", "area_percent_of_strongest": 16, "kinetic_energy_and_motion": "O 66%, Al 30%; stretches Al–O"}, {"frequency_cm-1": 595, "symmetry": "Bg", "area_percent_of_strongest": "<1", "kinetic_energy_and_motion": "O 87%; stretches Sb–O"}, {"frequency_cm-1": 614, "symmetry": "Bg", "area_percent_of_strongest": 2, "kinetic_energy_and_motion": "O 92%"}, {"frequency_cm-1": 628, "symmetry": "Ag", "area_percent_of_strongest": 32, "kinetic_energy_and_motion": "O 98%"}, {"frequency_cm-1": 646, "symmetry": "Ag", "area_percent_of_strongest": 82, "kinetic_energy_and_motion": "O 81%; stretches Sb–O"}, {"frequency_cm-1": 650, "symmetry": "Eg", "area_percent_of_strongest": 3, "kinetic_energy_and_motion": "O 82%; stretches Al–O and Sb–O"}, {"frequency_cm-1": 711, "symmetry": "Bg", "area_percent_of_strongest": 3, "kinetic_energy_and_motion": "O 75%, Al 22%; stretches Al–O"}, {"frequency_cm-1": 725, "symmetry": "Ag", "area_percent_of_strongest": 67, "kinetic_energy_and_motion": "O 94%; stretches Al–O and Sb–O"}, {"frequency_cm-1": 741, "symmetry": "Bg", "area_percent_of_strongest": 4, "kinetic_energy_and_motion": "O 93%; stretches Sb–O and Al–O"}, {"frequency_cm-1": 767, "symmetry": "Eg", "area_percent_of_strongest": 3, "kinetic_energy_and_motion": "O 89%; stretches Al–O"}, {"frequency_cm-1": 782, "symmetry": "Ag", "area_percent_of_strongest": 100, "kinetic_energy_and_motion": "O 97%; stretches Sb–O and Al–O"}, {"frequency_cm-1": 846, "symmetry": "Bg", "area_percent_of_strongest": 9, "kinetic_energy_and_motion": "O 87%; stretches Al–O and Sb–O"}], "optical_modes_by_where_symmetry_allows_them": {"Raman": "16Ag + 15Bg + 13Eg", "infrared": "12Au + 15Eu", "neither Raman nor infrared": "12Bu"}, "mean_electronic_permittivity": 3.25}, "structure": {"cell": {"a": 9.792, "c": 8.779}, "sites": [["Sr", "4e", 0, 0, 0.224], ["Al", "16i", 0.1489, 0.3334, 0.1658], ["Sb", "8h", 0.1648, 0.6488, 0], ["O", "8h", 0.1489, 0.1981, 0], ["O", "8h", 0.1584, 0.4513, 0], ["O", "16i", 0.0395, 0.6679, 0.174], ["O", "16i", 0.1543, 0.1986, 0.3304]], "relaxed_in": "r²SCAN", "starting_structure": "a guess, made by putting other elements into another crystal's structure, and relaxing or resizing it with learned potentials"}, "ground_state": {"method": "r²SCAN", "program": "dft", "energy_above_hull_meV_per_atom": 1, "magnetic_order": "none"}, "notes_on_the_results": {"notes": ["The line at 646 cm⁻¹ is 82% as strong as the strongest, so a small error could make them change places.", "In the vibration at 782 cm⁻¹, with the largest move of an atom taken as 0.1 Å, the first-order changes of length include −0.02 to +0.07 Å for Al–O (1.85 to 1.97 Å long, and changing most at 1.86) and −0.10 to −0.01 Å for Sb–O (1.93 to 2.01 Å long, and changing most at 1.93).", "For the three strongest lines, the sites with at least 15% of the kinetic energy are: O2 (77%) in the Ag line at 782 cm⁻¹; O4 (49%) and O1 (20%) in the Ag line at 646 cm⁻¹; O3 (68%) in the Ag line at 725 cm⁻¹. An element's sites are numbered in the structure's order.", "A separate calculation of its harmonic spectrum, by frozen waves, found no imaginary mode at its own wavevectors."]}, "run_times": {"this_property": ["r²SCAN DFPT Γ-point phonons, permittivity and Born charges with their ground state (38 atoms, 3×3×3 k-mesh, further k-points of its own for the field's response): 68 s on 16 vCPUs (AMD EPYC).", "r²SCAN DFPT Raman tensors and χ⁽²⁾ with their ground state (38 atoms, 2×2×2 k-mesh, 3×3×3 k-mesh for the density and further k-points of its own for the field's response): 4.2 min on 16 vCPUs (Intel Xeon).", "Together these used 86 vCPU-minutes."]}}